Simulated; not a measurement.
{"title": "Sn dissolved in Ti₃SiC₂", "series": ["Guests in Ti₃SiC₂, between the sites", "Guests in Ti₃SiC₂, on the C site", "Guests in Ti₃SiC₂, on the Si site", "Guests in Ti₃SiC₂, on the Ti site", "Sn in conducting carbides, between the sites", "Sn in conducting carbides, on a metal's site", "Sn in conducting carbides, on a non-metal's site"], "method": "Plane-wave PAW DFT in our DFT code, in a neutral periodic cell of the ideal crystal, of fixed size, at 0 K, with no zero-point energy or spin–orbit coupling. The learned potential PET-OMat-S 1.0 proposed starting structures, and gives none of the values. r²SCAN relaxed them with quicker settings: a 2×2×2 k-mesh, a smearing of 0.2 eV, coarser grids, larger cores for a host's late metals, and plane waves that fade out around 390 eV. r²SCAN's energies are single points at those structures, on a 6×6×4 mesh (interpolated from a coarser one) with that cutoff at 390 eV and a search for lower electronic and magnetic states, and are extrapolated from a smearing of 0.1 eV to none. PBEsol, RPBE and optB86b-vdW gave single points on the coarse mesh, with spin only where r²SCAN has moments and with those structures stretched to each one's own lattice, and take r²SCAN's correction for the mesh.", "definitions": "A solution energy is that of putting one guest atom in the crystal, and is positive where that costs energy. The guest comes from white (β) Sn. A removed host atom joins its own pure element (hexagonal close-packed Ti; diamond-cubic Si; diamond), so energies for different sites aren't for one equilibrium. A relaxation volume is by how much the defect would swell the crystal at a fixed shape (which the bulk modulus also assumes), from the cell's pressure. The strain energy is roughly what that swelling would take off the solution energy, and hasn't been taken off.", "known_errors": "These solution energies haven't been checked against measurements. In tests, a final mesh 1.6 times as dense moved 9 solution energies by 0.03 eV on average (0.9% of their size, and 0.06 eV at most). Cells of twice the size moved 15 solution energies by 0.05 eV on average (1.4% of their size, and 0.19 eV at most). VASP in our DFT code's place moved 9 solution energies by 0.01 eV on average (0.3% of their size, and 0.03 eV at most).", "host": {"name": "Ti₃SiC₂", "structure": "layered MAX phase", "space_group": "P6_3/mmc (194)", "r²SCAN lattice constants, Å": [3.067, 3.067, 17.681], "r²SCAN bulk modulus, GPa": 193, "supercell": "192 sites, at least 12.27 Å from their images", "formation energy, eV per atom": {"r²SCAN": -0.97, "PBEsol": -0.93, "RPBE": -0.86, "optB86b-vdW": -0.93}, "r²SCAN mean Bader charges, e": {"Ti": 1.62, "Si": -1.04, "C": -1.92}}, "sites": {"on the Ti site": {"solution energy, eV": {"against pure Ti": {"r²SCAN": 4.91, "PBEsol": 4.83, "RPBE": 4.73, "optB86b-vdW": 4.89}}, "agreement": "r²SCAN, PBEsol, RPBE and optB86b-vdW put it from 4.73 to 4.91 eV, a spread of 4% of r²SCAN's value.", "in r²SCAN": {"guest's nearest atoms' distances, Å": {"C": [2.32, 2.32, 2.32], "Si": [2.79, 2.8, 2.81]}, "guest's Bader charge, e": 0.98, "guest's Bader volume, Å³": 16.4, "guest's moment, μB": 0.0, "relaxation volume, Å³": 6.2, "those distances in the perfect crystal, Å": {"C": [2.09, 2.09, 2.09], "Si": [2.7, 2.7, 2.7]}, "guest's distance from the site, Å": 0.34, "largest move of a host atom, Å": 0.44, "strain energy of the fixed cell, eV": 0.01, "atoms around the guest (x y z from it, Å)": "C 1.57 0.91 1.45; C 0.00 -1.81 1.45; C -1.57 0.91 1.45; Si -0.01 2.18 -1.74; Si -1.90 -1.09 -1.74; Si 1.91 -1.10 -1.74; Ti 1.53 -2.68 0.36; Ti 3.08 0.01 0.36; Ti -1.54 -2.68 0.36; Ti 1.55 2.67 0.36; Ti -3.09 0.01 0.36; Ti -1.56 2.67 0.36; Ti 1.53 -0.88 2.72; Ti 0.00 1.77 2.72; Ti -1.53 -0.88 2.72", "each Wyckoff site's energy over the lowest, with the quicker settings, eV": [["2a", 1.52], ["4f", 0.0]]}}, "on the Si site": {"solution energy, eV": {"against pure Si": {"r²SCAN": 0.42, "PBEsol": 0.56, "RPBE": 0.53, "optB86b-vdW": 0.53}}, "agreement": "r²SCAN, PBEsol, RPBE and optB86b-vdW put it from 0.42 to 0.56 eV, a spread of 33% of r²SCAN's value.", "in r²SCAN": {"guest's nearest atoms' distances, Å": {"Ti": [2.76, 2.76, 2.76, 2.76, 2.76, 2.77], "Si": [3.11, 3.11, 3.12, 3.12, 3.12, 3.12]}, "guest's Bader charge, e": -0.73, "guest's Bader volume, Å³": 23.2, "guest's moment, μB": 0.0, "relaxation volume, Å³": 7.8, "those distances in the perfect crystal, Å": {"Ti": [2.7, 2.7, 2.7, 2.7, 2.7, 2.7], "Si": [3.07, 3.07, 3.07, 3.07, 3.07, 3.07]}, "guest's distance from the site, Å": 0.0, "largest move of a host atom, Å": 0.07, "strain energy of the fixed cell, eV": 0.02, "atoms around the guest (x y z from it, Å)": "Ti -1.57 0.91 2.09; Ti -1.57 0.91 -2.09; Ti 0.00 -1.81 -2.09; Ti 0.00 -1.81 2.09; Ti 1.57 0.91 2.09; Ti 1.57 0.91 -2.09; Si -1.51 -2.72 0.00; Si 1.60 2.67 0.00; Si 1.53 -2.72 0.00; Si -3.12 0.05 0.00; Si -1.60 2.68 0.00; Si 3.12 0.05 0.00"}}, "on the C site": {"solution energy, eV": {"against pure C": {"r²SCAN": 7.4, "PBEsol": 7.13, "RPBE": 7.06, "optB86b-vdW": 7.11}}, "agreement": "r²SCAN, PBEsol, RPBE and optB86b-vdW put it from 7.06 to 7.40 eV, a spread of 5% of r²SCAN's value.", "in r²SCAN": {"guest's nearest atoms' distances, Å": {"Ti": [2.41, 2.41, 2.41, 2.5, 2.5, 2.5], "C": [3.11, 3.11, 3.11, 3.11, 3.11, 3.12]}, "guest's Bader charge, e": -0.79, "guest's Bader volume, Å³": 20.3, "guest's moment, μB": 0.0, "relaxation volume, Å³": 22.1, "those distances in the perfect crystal, Å": {"Ti": [2.09, 2.09, 2.09, 2.19, 2.19, 2.19]}, "guest's distance from the site, Å": 0.21, "largest move of a host atom, Å": 0.43, "strain energy of the fixed cell, eV": 0.13, "atoms around the guest (x y z from it, Å)": "Ti 1.82 -1.05 -1.17; Ti -1.83 -1.05 -1.17; Ti 0.00 2.11 -1.17; Ti -1.68 0.97 1.58; Ti 1.68 0.97 1.58; Ti 0.00 -1.94 1.58; C 3.11 -0.01 0.18; C 1.56 -2.69 0.18; C -1.55 2.70 0.18; C -3.11 -0.01 0.18; C -1.56 -2.69 0.18; C 1.55 2.70 0.18; C 0.00 1.79 2.77; C -1.55 -0.89 2.77; C 1.55 -0.89 2.77"}}, "added, as an interstitial": {"solution energy, eV": {"r²SCAN": 1.5, "PBEsol": 1.48, "RPBE": 1.61, "optB86b-vdW": 1.7}, "agreement": "r²SCAN, PBEsol, RPBE and optB86b-vdW put it from 1.48 to 1.70 eV, a spread of 15% of r²SCAN's value.", "in r²SCAN": {"form": "The guest is on a site of Si, 0.06 Å from its centre. Empty or shared site: Si (3.0 Å from the guest). An atom of Si (3.1 Å from the guest) lies off the sites, 2.37 Å from an atom of Si. An atom of Si (4.3 Å from the guest) lies off the sites, 2.31 Å from an atom of Si.", "guest's nearest atoms' distances, Å": {"Ti": [2.76, 2.76, 2.76, 2.76, 2.8, 2.8], "Si": [3.05, 3.08, 3.1, 3.14, 3.15, 3.3]}, "guest's Bader charge, e": -0.72, "guest's Bader volume, Å³": 23.7, "guest's moment, μB": 0.0, "relaxation volume, Å³": 16.9, "atoms around the guest (x y z from it, Å)": "Ti -0.05 -1.79 2.10; Ti -0.05 -1.79 -2.10; Ti 1.48 0.96 -2.13; Ti 1.48 0.96 2.13; Ti -1.61 0.92 2.10; Ti -1.61 0.92 -2.10; Si 1.35 -2.73 0.00; Si -3.07 0.09 0.00; Si -1.56 -2.68 0.00; Si -1.69 2.65 0.00; Si 2.90 1.22 0.00; Si 1.29 3.03 0.00", "strain energy of the fixed cell, eV": 0.07}}}, "run_times": ["r²SCAN relaxation of the perfect supercell, in our DFT code (192 atoms): 189 s on 16 vCPUs (AMD EPYC).", "r²SCAN single points at the full cutoff, on the fine mesh with a search for lower electronic states, and on the coarse mesh, in our DFT code (192 atoms): 1,131 s on 32 vCPUs (AMD EPYC).", "single points in PBEsol, RPBE, optB86b-vdW, in our DFT code (192 atoms): 349 s on 8 vCPUs (AMD EPYC).", "relaxations of a reference crystal or molecule in each functional, in our DFT code, 10 runs (2 to 12 atoms): 4 to 49 s each on 8 vCPUs (AMD EPYC).", "a search for single sites' forms with the learned potential PET-OMat-S 1.0, which only proposes structures, 3 runs (192 atoms): 71 to 228 s each on 4 vCPUs (AMD EPYC, Intel Xeon).", "r²SCAN relaxations of one site, in our DFT code, 3 runs (192 atoms): 231 to 538 s each on 8 vCPUs (AMD EPYC 9755, Intel Xeon 6975P-C).", "r²SCAN single points at the full cutoff, on the fine mesh with a search for lower electronic states, and on the coarse mesh, in our DFT code, 6 runs (192 to 193 atoms): 48 to 55 s each on one H100.", "single points in PBEsol, RPBE, optB86b-vdW, in our DFT code, 4 runs (192 to 193 atoms): 12 to 32 s each on one H100.", "a search for forms and paths with the learned potential PET-OMat-S 1.0, which only proposes structures (193 atoms): 2,678 s on 8 vCPUs (AMD EPYC).", "a stretch of the search for the lowest path, which is many r²SCAN relaxations and elastic bands, in our DFT code (193 atoms): 1,481 s on one H100."]}